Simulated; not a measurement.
{"property": "how strain changes a point defect's energies", "host": "4H-SiC", "formula": "SiC", "defect": "B on a site of Si paired with an interstitial H", "symbol": "B_Si–H_i", "method": "Plane-wave PAW DFT, in a supercell of 400 sites with one k-point at Γ, Gaussian smearing of 0.01 eV and no symmetry, at 0 K and without vibrations, dispersion or spin–orbit coupling. Each charge starts from its own lowest site, structure and spin, which a search of many sites, rebonded shapes and random moves had found in r²SCAN and HSE06, without strain and with an older build. HSE06 relaxed the atoms to 0.005 eV/Å without strain, and to 0.01 at each strain of the series. DD-r²SCAN and r²SCAN each moved the atoms again, without strain. Each method has its own lattice and elastic constants, and its cutoff's middle is 510 eV in HSE06, 570 eV in DD-r²SCAN and 570 eV in r²SCAN. DD-r²SCAN is a dielectric-dependent global hybrid on r²SCAN, whose 15.1% of exact exchange is the inverse of r²SCAN's optical permittivity. G₀W₀ gives only the slope of the host's gap, on r²SCAN's orbitals and lattice and among 6×6×2 k-points. Each relaxed cell was searched for lower electronic states, with an open shell's net spin held. A strained one starts from the unstrained structure and magnetic order, so another form may come lower under strain. Dipoles come from the stress less the perfect supercell's, averaged over the defect's own symmetry. Charged formation energies have Kumagai and Oba's correction, with r²SCAN's static permittivity and its slope in the strain. Their dipoles take the band edge's own slope, in place of the program's estimated offset.", "known_error": "Against measurements, and as a share of their mean size, HSE06 missed the volumes of 12 dopants in Si, Ge, GaAs and diamond by 20% on average, the pressure shifts of 16 levels in Si, Ge, GaAs and InP by 19%, and the traceless dipoles of 6 defects in Si and diamond by 26%, with every clear sign right. Most of those levels' shifts are largely the band's own. No other host was checked, and so no oxide or nitride.", "definitions": "Strain and stress are positive in tension. The conventional cell's a lies along x and its b in the plane of x and y, and tensors are listed as xx, yy, zz, yz, xz and xy. The elastic dipole is minus the formation energy's slope in the strain, with the atoms' chemical potentials fixed. The relaxation volume is that energy's slope in the pressure, where 1 Å³ is 6.24 meV/GPa. It's the crystal's change of volume at a fixed number of sites. An atom's listed neighbours are only its nearest, and may leave out bonds that are over about a tenth longer. A charged defect's values depend on where its electrons go, and have the Fermi level tied to the valence band's top unless they name the conduction band. Where a strain splits either edge, dipoles and slopes take its mean, while the series takes the highest valence state and the lowest conduction one. Under biaxial strain the crystal is a film on the named plane with a free face, and under uniaxial stress a bar along the named direction with free sides, both by linear elasticity. The values hold only for the printed form and its copies under the host's symmetry. Any form on an unlike site or along an unlike bond (basal instead of along c, or the reverse) wasn't strained, though it can lie close in energy and have slopes of the other sign.", "notes": ["In HSE06's lowest form at the charge 0, the H that has 1 C at 1.08 Å also has 1 B at 1.57 Å, at the bond's other end."], "host_crystal": {"space_group": "P6_3mc", "a_b_c_Å": {"HSE06": [3.073, 3.073, 10.056], "DD-r²SCAN": [3.069, 3.069, 10.048], "r²SCAN": [3.078, 3.078, 10.077]}, "volume_per_atom_Å3": {"HSE06": 10.28, "DD-r²SCAN": 10.25, "r²SCAN": 10.33}, "bulk_modulus_GPa": {"HSE06": 232, "DD-r²SCAN": 235, "r²SCAN": 227}, "elastic_constants_in_HSE06_GPa": {"C11": 528, "C12": 115, "C13": 57, "C33": 577, "C44": 171, "C66": 207}, "band_gap_eV": {"HSE06": 3.15, "DD-r²SCAN": 3.51, "r²SCAN": 2.61}, "gap_under_pressure_meV_per_GPa": {"HSE06": 2.3, "DD-r²SCAN": 3.0, "r²SCAN": 2.3, "G₀W₀": 4.4}, "dipole_to_add_per_unit_charge_for_the_conduction_band_in_HSE06_eV": [-2.6, -2.6, 6.8, 0.0, 0.0, 0.0]}, "states": [{"charge": 0, "net_spin_μB": 0, "structure_in_HSE06": {"point_group_within_0.1_Å": "3m", "in_words": "One B has 1 H at 1.57 Å and 3 C at 1.64 Å, and lies 0.52 Å from a site of Si, which in the perfect crystal has 4 neighbours at a mean 1.89 Å. One H lies between the sites, with 1 C at 1.08 Å.", "nearest_atoms_Å": ["B 0.00 0.00 -0.79", "H 0.00 0.00 0.79", "C 0.00 0.00 1.87", "C 1.42 0.82 -0.92", "C 0.00 -1.64 -0.92", "C -1.42 0.82 -0.92"]}, "Bader_charges_and_volumes_in_HSE06": "B +1.83 e and 3.0 Å³; H -0.07 e and 3.3 Å³; the perfect host's C -2.87 e and 16.3 Å³; the perfect host's Si +2.87 e and 4.3 Å³", "elastic_dipole_eV": {"HSE06": [-8.1, -8.1, 10.1, 0.0, 0.0, 0.0], "DD-r²SCAN": [-8.2, -8.2, 10.4, 0.0, 0.0, 0.0], "r²SCAN": [-8.0, -8.0, 10.0, 0.0, 0.0, 0.0]}, "relaxation_volume_Å3": {"HSE06": -1.4, "DD-r²SCAN": -1.3, "r²SCAN": -1.3}, "slopes_of_the_formation_energy": {"meV_per_%_of_biaxial_strain": {"(0 0 1)": {"HSE06": 183, "DD-r²SCAN": 182, "r²SCAN": 177}}, "meV_per_%_of_strain_under_uniaxial_stress": {"[1 0 0]": {"HSE06": 72, "DD-r²SCAN": 73, "r²SCAN": 71}}}}, {"charge": -1, "net_spin_μB": 1, "structure_in_HSE06": {"point_group_within_0.04_Å": "3m", "in_words": "One B has 3 C at 1.66 Å and 1 H at 1.70 Å, and lies 0.67 Å from a site of Si, which in the perfect crystal has 4 neighbours at a mean 1.89 Å. One H lies between the sites, with 1 C at 1.09 Å. The largest moments, in μB, are 0.23 on B.", "nearest_atoms_Å": ["B 0.00 0.00 -0.85", "H 0.00 0.00 0.85", "C 0.00 0.00 1.94", "C 1.44 0.83 -0.84", "C 0.00 -1.66 -0.84", "C -1.44 0.83 -0.84"]}, "Bader_charges_and_volumes_in_HSE06": "B +1.56 e and 3.9 Å³; H +0.04 e and 3.1 Å³", "elastic_dipole_eV": {"HSE06": [-8.9, -8.9, 15.5, 0.0, 0.0, 0.0], "DD-r²SCAN": [-8.9, -8.9, 15.9, 0.0, 0.0, 0.0], "r²SCAN": [-8.8, -8.8, 15.4, 0.0, 0.0, 0.0]}, "relaxation_volume_Å3": {"HSE06": -0.5, "DD-r²SCAN": -0.4, "r²SCAN": -0.5}, "relaxation_volume_with_the_Fermi_level_at_the_conduction_band_Å3": {"HSE06": -0.8, "DD-r²SCAN": -0.8, "r²SCAN": -0.8}, "slopes_of_the_formation_energy": {"meV_per_%_of_biaxial_strain": {"(0 0 1)": {"HSE06": 209, "DD-r²SCAN": 207, "r²SCAN": 204}}, "meV_per_%_of_strain_under_uniaxial_stress": {"[1 0 0]": {"HSE06": 83, "DD-r²SCAN": 82, "r²SCAN": 82}}}}], "levels": [{"transition": "(0/-1)", "above_the_valence_band_eV": {"HSE06": 3.08, "DD-r²SCAN": 3.2, "r²SCAN": 2.6}, "growth_of_its_distance_from_the_valence_band_meV_per_GPa": {"HSE06": 6, "DD-r²SCAN": 6, "r²SCAN": 5}, "growth_of_its_distance_from_the_conduction_band_meV_per_GPa": {"HSE06": -3, "DD-r²SCAN": -3, "r²SCAN": -3}}], "agreement_of_the_methods": "Each of the defect's volumes and slopes has 3 methods. Of the 7 that aren't close to zero, they agree on every sign, and their range is a median 3% of the largest size. They agree on the order of the charges' volumes.", "series_in_HSE06": {"hydrostatic_pressure": {"volume_change_%": [-1.5, 0.0, 1.5], "pressure_GPa": [3.6, 0.0, -3.38], "band_gap_eV": [3.153, 3.146, 3.138], "charge_0": {"change_in_formation_energy_meV": [-31, 0, 28], "mean_distance_from_B_to_its_1_nearest_H_Å": [1.555, 1.572, 1.59], "mean_distance_from_H_to_its_1_nearest_C_Å": [1.082, 1.085, 1.087]}, "charge_-1": {"change_in_formation_energy_meV": [-12, 0, 8], "mean_distance_from_B_to_its_3_nearest_C_Å": [1.653, 1.662, 1.67], "mean_distance_from_H_to_its_1_nearest_C_Å": [1.085, 1.087, 1.089]}, "(0/-1)_above_the_valence_band_eV": [3.095, 3.076, 3.056]}, "biaxial_strain_on_(0 0 1)": {"strain_%": [-2.0, -1.0, 0.0, 1.0, 2.0], "stress_GPa": [-13.7, -6.58, 0.0, 6.06, 11.62], "volume_change_per_unit_strain": 1.8, "band_gap_eV": [2.986, 3.073, 3.146, 3.145, 3.042], "rise_of_the_valence_top_beyond_its_mean_slope_meV": [13, 3, 0, 64, 161], "charge_0": {"change_in_formation_energy_meV": [-378, -186, 0, 179, 352], "mean_distance_from_B_to_its_1_nearest_H_Å": [1.587, 1.58, 1.572, 1.564, 1.556], "mean_distance_from_H_to_its_1_nearest_C_Å": [1.082, 1.083, 1.085, 1.085, 1.086]}, "charge_-1": {"change_in_formation_energy_meV": [-458, -219, 0, 140, 233], "mean_distance_from_B_to_its_3_nearest_C_Å": [1.63, 1.646, 1.662, 1.678, 1.694], "mean_distance_from_H_to_its_1_nearest_C_Å": [1.086, 1.087, 1.087, 1.087, 1.088]}, "(0/-1)_above_the_valence_band_eV": [2.996, 3.043, 3.076, 3.037, 2.957], "notes": ["At -2%, (0/-1) lies in the conduction band, so the charge -1 isn't stable in the gap there, though the supercell holds it."]}, "uniaxial_stress_along_[1 0 0]": {"strain_%": [-1.0, 0.0, 1.0], "stress_GPa": [-5.12, 0.0, 4.87], "volume_change_per_unit_strain": 0.71, "band_gap_eV": [3.04, 3.146, 3.069], "rise_of_the_valence_top_beyond_its_mean_slope_meV": [55, 0, 50], "charge_0": {"change_in_formation_energy_meV": [-74, 0, 71], "mean_distance_from_B_to_its_1_nearest_H_Å": [1.575, 1.572, 1.569], "mean_distance_from_H_to_its_1_nearest_C_Å": [1.084, 1.085, 1.085]}, "charge_-1": {"change_in_formation_energy_meV": [-140, 0, 30], "mean_distance_from_B_to_its_3_nearest_C_Å": [1.655, 1.662, 1.668], "mean_distance_from_H_to_its_1_nearest_C_Å": [1.087, 1.087, 1.087]}, "(0/-1)_above_the_valence_band_eV": [3.009, 3.076, 3.035]}}, "run_times": ["HSE06 relaxation and search for lower states of the perfect supercell, in the DFT code (400 atoms): 40 s on one H200.", "HSE06 relaxation and search for lower states, in the DFT code, 2 runs (401 atoms): 41 to 48 s each on one H200.", "HSE06 relaxations and searches for lower states under strain of the perfect supercell, in the DFT code (400 atoms): 72 s on one H200.", "HSE06 relaxations and searches for lower states under strain of the perfect supercell, in the DFT code, 2 runs (400 atoms): 73 to 140 s each on one H100.", "HSE06 relaxations and searches for lower states under strain, in the DFT code, 2 runs (401 atoms): 225 to 256 s each on one H200.", "DD-r²SCAN relaxation and search for lower states of the perfect supercell, in the DFT code (400 atoms): 55 s on one H200.", "DD-r²SCAN relaxation and search for lower states, in the DFT code, 2 runs (401 atoms): 51 to 53 s each on one H200.", "r²SCAN relaxation and search for lower states of the perfect supercell, in the DFT code (400 atoms): 135 s on 16 vCPUs (AMD EPYC).", "r²SCAN relaxation and search for lower states, in the DFT code, 2 runs (401 atoms): 177 to 334 s each on 16 vCPUs (AMD EPYC)."]}